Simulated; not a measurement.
{"property": "local vibrational modes of a defect", "host": "α-quartz SiO₂", "formula": "SiO2", "defect": "C on a site of O paired with an interstitial K", "symbol": "C_O–K_i", "charge": "+2", "space_group_of_the_host": "P3_221", "series": ["Local modes of C on a site of O paired with another defect, in α-quartz SiO₂", "Local modes of C_O–K_i in α-quartz SiO₂, by charge", "Local modes of C_O–K_i(+2) across hosts"], "method": "Every value is calculated by DFT, and not measured, in the plane-wave PAW program VASP 6.6.1, and is in the meta-GGA r²SCAN unless it's under another method's name. The cell has 72 sites, on the lattice of r²SCAN in our DFT code, with one mean-value k-point, a cutoff of 500 eV and the PAW files C_GW_new, K_sv_GW, O_GW_new and Si. Its charge has a uniform background, and its forces no correction for that. Each run began with a rough one in PBEsol, from neutral atoms, whose mismatch in charge can set off a BRMIX warning there. The form and spin that it starts from were the lowest at this charge in HSE06, in a search of many sites, shapes and spins in our DFT code, on an earlier build, in which this charge is stable for some Fermi levels. That leaves out states whose carrier spreads into the host's bands. Such a search misses a lower form in about 4% of cases. r²SCAN relaxed that start, and moved the light atom (C#1) by ±0.02 Å along three axes. The other force constants began as the perfect supercell's in r²SCAN, with guessed springs for new bonds. Those that a local mode needs were then calculated, by further moves along it, until at least 95% of it lay along calculated moves. That analysis is by our own code. To compare methods, the screened hybrid HSE06 and the GGAs PBEsol and RPBE were each set to relax the defect in that cell, and to move it there along the highest of those modes, up to three (only the highest of a degenerate set), allowing for a small change in their shape. All keep that one lattice. Each method's own would change its values. There is no dispersion term, spin–orbit coupling, temperature or zero-point expansion of the lattice.", "lab_check": "For modes of heavier atoms, r²SCAN passed a check against 45 measured lines in semiconductors, with none in an oxide. It found no mode for one. Its harmonic values of the rest were 2.0% off on average and 9% at worst, and its changes between defects in one host were 8% off, with the right sign in 269 of the 270 that were over 3%. HSE06 was about 2% off, and PBEsol and RPBE 3 to 4% too low. Over both H and heavier atoms, 45 isotope shifts were 4.6% off. Most of the measured lines were read in abstracts, reviews and tables, and no mode in a gap of the host's bands was among them.", "known_error": "In 95 defects in oxides, nitrides and other crystals with wide gaps, a cell of about twice this size changed local modes by 0.5% on average and 2.6% at most, but for one that relaxed otherwise. A 2×2×2 k-mesh changed those of about 120 defects by 0.2% on average and 3% at most. Harder PAW files at 950 eV changed 115 defects' modes by 0.5% on average and 7% at most. Moving every atom changed three defects' by at most 0.2%. A mode near a band's edge can count as local in one cell and not in another, and one can be missed if it's weakly localised, above all in a gap, or if it lies mostly on a displaced neighbour. Under 1,000 cm⁻¹ HSE06's values, which come from its forces, are now and then rough. ", "definitions": "A local mode here lies outside the perfect crystal's phonon bands (over 1% above their top, or in a gap and 2.5% clear of them), and has at least 30% of its kinetic energy on the light atoms and their neighbours. The defect's other atoms may have modes of their own, which are given apart, and only where they were calculated and lie over 2% above the bands. The point group is that of the atoms within about 3 Å of the defect, to 0.05 Å. Modes that it makes degenerate are given as one, at their mean, since the cell's shape and its k-points can split them, and can lower the point group too. Wavenumbers are harmonic unless they're called anharmonic, and are for each element's commonest isotope. Whether a mode shows in infrared absorption or Raman scattering isn't calculated. A light atom's force constants and own wavenumbers are with every other atom held, along its three principal axes, and aren't lines of a spectrum. Its quartiles are those of the wavenumbers among which its kinetic energy along that axis is shared once all atoms move. Inside the host's bands these are rough, since they rest mostly on the perfect crystal's force constants, and are no sharp lines. A small v is a vacancy.", "structure_in_r²SCAN": {"shape": "One C lies between the sites, with 1 O at 1.52 Å, 2 Si at 1.92 to 1.93 Å and 1 K at 3.01 Å. One K lies between the sites, with 7 O at 2.44 to 3.13 Å, 1 C at 3.01 Å and 3 Si at 3.01 to 3.07 Å. A 2-fold site of O is empty, 1.56 Å from the C and 1.45 Å from the K. Those two atoms are 3.01 Å apart.", "point_group": "C1", "atoms_Å": {"C#1": "0.000 0.000 0.000", "O#2": "0.977 0.874 -0.777", "Si#3": "0.213 -1.799 -0.641", "Si#4": "-0.918 0.848 1.476", "K#5": "-2.599 -1.467 0.373", "O#6": "-1.103 -2.475 -1.315", "O#7": "1.266 -1.504 -1.829", "O#8": "0.288 1.178 2.474"}, "largest_force_left_eV/Å": 0.007}, "electrons_in_r²SCAN": {"net_spin_μB": 1, "moments_in_the_atoms'_spheres_μB": {"C#1": 0.49, "O#2": 0.06}, "least_gap_within_one_spin_at_the_k_point_eV": 3.61, "energies_of_other_net_spins_above_it_unrelaxed_eV": {"3 μB": 5.26}}, "top_of_the_host's_phonon_bands_in_r²SCAN": "1226 cm⁻¹, from the force constants of a perfect cell of 144 sites. Those lack the long-range field of the longest longitudinal optical waves, which may lie higher, or in a gap. Without that field a gap among the optical bands can also close, and a mode in it then isn't listed.", "local_modes": [{"r²SCAN_wavenumber_cm⁻¹": 908, "degeneracy": 1, "lies": "in the gap between the host's phonon bands, from 861 to 1062 cm⁻¹, but so near them that the longest longitudinal optical waves, which the cell lacks, may reach it", "shares_of_its_kinetic_energy": {"C#1": 0.77, "Si#4": 0.07, "O#2": 0.07, "Si#3": 0.05}, "moves_for_a_longest_of_1": {"C#1": "0.32 -0.68 -0.66", "O#2": "-0.03 0.16 0.20", "Si#3": "-0.07 0.12 0.09", "Si#4": "-0.01 0.16 0.11", "O#6": "0.03 0.06 0.03"}, "changes_of_bonds_with_those_moves": {"C#1–O#2": -0.17, "C#1–Si#3": -1.05, "C#1–Si#4": 1.11}, "direction_of_C#1's_move": "49° from the c axis", "isotopes_in_r²SCAN": [{"change": "¹³C in place of ¹²C at C#1", "no_value": "It then mixes with other modes, or no longer counts as local."}], "by_method_cm⁻¹": {"r²SCAN": 908, "HSE06": 921, "PBEsol": 895, "RPBE": 887}, "methods'_range_as_%_of_their_mean": 3.8}], "light_atoms_in_r²SCAN": [{"atom": "C#1", "neighbours_Å": {"O#2": 1.524, "Si#3": 1.922, "Si#4": 1.934, "K#5": 3.008}, "principal_axes": [{"axis": "0.34 -0.66 -0.67", "force_constant_eV/Å²": 31.4, "own_wavenumber_cm⁻¹": 843, "quartiles_cm⁻¹": [910, 910, 910]}, {"axis": "-0.56 -0.72 0.42", "force_constant_eV/Å²": 20.5, "own_wavenumber_cm⁻¹": 681, "quartiles_cm⁻¹": [440, 770, 810]}, {"axis": "0.76 -0.22 0.61", "force_constant_eV/Å²": 7.08, "own_wavenumber_cm⁻¹": 401, "quartiles_cm⁻¹": [300, 420, 440]}]}], "bonds_by_method_Å": {"C#1–O#2": {"r²SCAN": 1.524, "HSE06": 1.496, "PBEsol": 1.487, "RPBE": 1.515}}, "host_crystal": {"primitive_cell_Å": ["4.9192 0.0000 0.0000", "-2.4596 4.2602 0.0000", "0.0000 0.0000 5.4160"], "supercell_matrices": {"72 sites": [[-1, -2, -1], [1, 2, -1], [2, 0, -1]]}}, "run_times": ["r²SCAN relaxation, force constants and local modes, in VASP, in the small cell (73 atoms): 6,671 s on 16 vCPUs (AMD EPYC).", "HSE06 relaxation and displacements, in VASP, in the small cell (73 atoms): 7,475 s on 32 vCPUs (AMD EPYC).", "PBEsol relaxation and displacements, in VASP, in the small cell (73 atoms): 1,958 s on 16 vCPUs (AMD EPYC).", "RPBE relaxation and displacements, in VASP, in the small cell (73 atoms): 1,166 s on 16 vCPUs (AMD EPYC).", "r²SCAN single point at another spin, in VASP, in the small cell (73 atoms): 91 s on 16 vCPUs (AMD EPYC)."]}